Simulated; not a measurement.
{"series": "Adsorption of EtOH on bixbyite In₂O₃(111)", "what_changes": "how the surface is ended", "about": "These values are gathered from the members' own records, and the series may have further members that aren't given here. A pair of members is compared in the methods that have both. The methods disagree on it if two put it in opposite orders, each by more than any stated margin, and it's otherwise too close to tell if one is within that margin. Signs are counted likewise. A percentage is null where the mean size is within the margin. Agreement between methods doesn't show that they're right.", "quantities": [{"quantity": "adsorption energy, in eV", "methods_and_checks": ["Plane-wave PAW DFT, with one adsorbate in a periodic slab's cell. A learned potential proposed the poses, r²SCAN+rVV10 relaxed the best, and the other functionals took its lowest structure, which they relaxed again on metals and left as it was elsewhere, so another form may be lower in them. Each value is for the lowest structure found in which the adsorbate stays whole, counted from the clean slab and the free adsorbate, and is negative for binding. A member that reacted in every start, or in effect in its lowest structure, is missing. Reactions weren't searched for and no barrier was calculated, so a member with no remark on a lower product may be only metastable too. Members can also differ in their cell, as each one's coverage shows, and unlike surfaces in their slab's thickness and in how fully they're ended."], "members": [{"member": "bare bixbyite In₂O₃(111)", "note": "0.6 per nm²; O bonded to the surface's In at 2.36 Å, hydrogen-bonded", "r²SCAN+rVV10": -1.24, "rev-vdW-DF2": -1.03, "RPBE-D3": -0.91, "HSE06-D3": -1.17, "ωB97M-V": -1.22}, {"member": "fluorinated bixbyite In₂O₃(111), with 3.4 bridging F per nm²", "note": "0.6 per nm²; O bonded to the surface's In at 2.24 Å, hydrogen-bonded; its class is unchecked against measurements", "r²SCAN+rVV10": -1.43, "rev-vdW-DF2": -1.23, "RPBE-D3": -1.09, "HSE06-D3": -1.39, "ωB97M-V": -1.4}, {"member": "fluorinated bixbyite In₂O₃(111), with 10.1 F per nm²", "note": "0.6 per nm²; O bonded to the surface's In at 2.17 Å, hydrogen-bonded, with 1 In–O bond of the slab opened; its class is unchecked against measurements", "r²SCAN+rVV10": -1.55, "rev-vdW-DF2": -1.33, "RPBE-D3": -1.15, "HSE06-D3": -1.48, "ωB97M-V": -1.58}, {"member": "hydroxylated bixbyite In₂O₃(111), with 3.4 bridging OH per nm²", "note": "0.6 per nm²; O bonded to the surface's In at 2.26 Å, hydrogen-bonded; its class is unchecked against measurements", "r²SCAN+rVV10": -1.3, "rev-vdW-DF2": -1.1, "RPBE-D3": -0.99, "HSE06-D3": -1.26, "ωB97M-V": -1.24}], "agreement": {"margin": 0.05, "all methods": {"on_each_member's_sign": {"agree": 4, "disagree": 0}, "on_each_pair's_order": {"agree": 5, "disagree": 0, "too_close_to_tell": 1}}, "rev-vdW-DF2 against r²SCAN+rVV10": {"on_each_member's_sign": {"agree": 4, "disagree": 0}, "on_each_pair's_order": {"agree": 6, "disagree": 0}, "mean_difference": 0.207, "mean_absolute_difference_as_percent_of_the_mean_size": 15.0, "mean_absolute_difference_in_changes_between_members_as_percent_of_their_mean_size": 6.6}, "RPBE-D3 against r²SCAN+rVV10": {"on_each_member's_sign": {"agree": 4, "disagree": 0}, "on_each_pair's_order": {"agree": 6, "disagree": 0}, "mean_difference": 0.345, "mean_absolute_difference_as_percent_of_the_mean_size": 25.0, "mean_absolute_difference_in_changes_between_members_as_percent_of_their_mean_size": 26.4}, "HSE06-D3 against r²SCAN+rVV10": {"on_each_member's_sign": {"agree": 4, "disagree": 0}, "on_each_pair's_order": {"agree": 6, "disagree": 0}, "mean_difference": 0.055, "mean_absolute_difference_as_percent_of_the_mean_size": 4.0, "mean_absolute_difference_in_changes_between_members_as_percent_of_their_mean_size": 11.3}, "ωB97M-V against r²SCAN+rVV10": {"on_each_member's_sign": {"agree": 4, "disagree": 0}, "on_each_pair's_order": {"agree": 5, "disagree": 0, "too_close_to_tell": 1}, "mean_difference": 0.02, "mean_absolute_difference_as_percent_of_the_mean_size": 2.5, "mean_absolute_difference_in_changes_between_members_as_percent_of_their_mean_size": 26.4}}}]}